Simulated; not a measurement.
{"formula": "La3SiN3Se2", "space_group": "R-3", "property": "effective masses", "method": {"name": "r²SCAN without spin–orbit coupling or phonons, as the bare bands' conductivity masses, averaged over each edge's carriers at 300 K", "program": "The DFT code and BoltzTraP2 26.3.1", "known_error": "We have no test on bands as narrow as its holes', whose masses depend strongly on the functional, and whose real carriers often hop as small polarons, while in our tests the electrons' masses of 12 semiconductors were 8% off HSE06's."}, "notes": ["A carrier's mass is the harmonic mean over directions.", "The distance to the next band is the least at one k-point, among the states within 0.1 eV of the edge.", "Coordinates of k are in the reciprocal axes of the conventional cell.", "The remaining notes are on the crystal's structure and ground state.", "The gap in r²SCAN is typically 20 to 30% too narrow, by our tests."], "values": {"electron_mass_mₑ": 2.5, "electron_masses_by_direction_mₑ": {"in the ab plane": 2.3, "along c": 3.3}, "electron_density_of_states_mass_mₑ": 2.5, "effective_density_of_conduction_states_at_300_K_per_cm3": 1e+20, "conduction_bottom_at": "Γ", "distance_to_the_next_conduction_band_eV": 0.09, "hole_mass_mₑ": 12, "hole_masses_by_direction_mₑ": {"in the ab plane": 12, "along c": 11}, "hole_density_of_states_mass_mₑ": 13, "effective_density_of_valence_states_at_300_K_per_cm3": 1.2e+21, "valence_top_at": "near k = (0.17, 0.65, 0.06)", "distance_to_the_next_valence_band_eV": 0.0}, "structure": {"cell": {"a": 19.208, "c": 10.622}, "sites": [["La", "18f", 0.0139, 0.1473, 0.1169], ["La", "18f", 0.0206, 0.2526, 0.8089], ["La", "18f", 0.0829, 0.8553, 0.5189], ["Si", "18f", 0.0076, 0.0932, 0.7026], ["N", "18f", 0.0073, 0.0914, 0.3292], ["N", "18f", 0.0094, 0.1188, 0.8648], ["N", "18f", 0.0191, 0.1784, 0.6278], ["Se", "18f", 0.042, 0.542, 0.6651], ["Se", "18f", 0.0406, 0.2887, 0.3079]], "relaxed_in": "r²SCAN", "starting_structure": "a guess, made by putting other elements into another crystal's structure, and relaxing or resizing it with learned potentials"}, "ground_state": {"method": "r²SCAN", "program": "dft", "energy_above_hull_meV_per_atom": 0, "magnetic_order": "none"}, "notes_on_the_results": {"notes": ["The valence band comes within 0.02 eV of its top at Γ too."]}, "run_times": {"this_property": ["r²SCAN single point with band energies, 6 runs (54 atoms, 3×3×3 k-mesh): from 29 s (bands at 1 k-point) to 14 min (bands at 320 k-points) on 16 vCPUs (Intel Xeon), summing to 33 min.", "BoltzTraP2, band interpolation and Boltzmann transport (54 atoms, 23 bands, 349 irreducible k-points): 5 s on 4 vCPUs (AMD EPYC).", "Together these used 8.8 vCPU-hours."]}}